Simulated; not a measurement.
{"formula": "Ca2Ni3Al9", "space_group": "Cmcm", "property": "orbital make-up of the electronic states", "method": {"name": "r²SCAN, with Löwdin's projections of the states", "program": "our DFT code", "known_error": "In our tests on 61 crystals, our DFT code and VASP agreed within 0.05 eV on a centre and 1 point on a share nine times in ten, but another choice of orbitals often changes a share by 10 to 60% of itself, and typically moves a centre by 0.1 eV, or by 0.3 for an early metal's d and 0.7 for a metal's p."}, "notes": ["Our DFT code projects the states on free atoms' orbitals, made orthogonal by Löwdin's method, and our own script averages over energy, so counts and shares are approximate.", "A shell's centre is the mean energy of the middle 80% of its filled states, over all its element's atoms, and its marks are the means around their 10% and 90% points. Its count includes its share of the bonds, so a formally empty shell has one too.", "Energies are from the Fermi level, and states are counted down to −12 eV, or −17 for Al 3p. A shell may have gaps between its marks, so its centre is a mean and needn't be a level. Weight in a distant band can pull a mark far out, and the centre too.", "Densities of states are of both spins, and are converged to about 5%, except beside narrow peaks and in dips. Those at the Fermi level are averaged over about 0.1 eV, so beside a steep edge they take in its tail.", "The rest of the states lies in shells that aren't named, such as most elements' outer s, or in no orbital, as between the atoms. Most metals' empty p shells aren't projected on, so their neighbours' counts and shares take in part of that weight.", "The empty d shell of Ca is projected on for the shares, and not for the counts.", "The d shell of Ca is wide enough to take in part of the neighbours' states, so its weight at the Fermi level can be too high."], "structure": {"cell": {"a": 12.754, "b": 7.466, "c": 9.287}, "sites": [["Ca", "8g", 0.161, 0.1672, 0.25], ["Ni", "4a", 0, 0, 0], ["Ni", "8e", 0.3299, 0, 0], ["Al", "4c", 0, 0.8727, 0.25], ["Al", "8f", 0, 0.3322, 0.0428], ["Al", "8g", 0.1052, 0.5538, 0.25], ["Al", "16h", 0.1684, 0.1665, 0.5718]], "relaxed_in": "r²SCAN", "starting_structure": "a guess, made by putting other elements into another crystal's structure, and relaxing or resizing it with learned potentials"}, "values": {"filled_shells": {"Ni 3d": {"electrons_per_atom": 8.9, "centre_eV": -2.4, "lower_mark_eV": -3.5, "upper_mark_eV": -1.4}, "Al 3p": {"electrons_per_atom": 2.4, "centre_eV": -3.47, "lower_mark_eV": -7.6, "upper_mark_eV": -0.8}}, "states_at_the_fermi_level_per_eV_per_atom": 0.18, "mean_states_per_eV_per_atom_in_ranges_from_the_fermi_level": {"−1.5 to 0 eV": 0.44, "−0.3 to 0 eV": 0.24, "0 to 0.3 eV": 0.13, "0 to 1.5 eV": 0.25}, "shares_at_the_fermi_level_percent": {"Al 3p": 47, "Ca 3d": 22, "Ni 3d": 16, "the rest": 15}, "states_at_the_fermi_level_per_eV_per_atom_of_its_element": {"Ca 3d": 0.28, "Ni 3d": 0.13, "Al 3p": 0.13}}, "ground_state": {"method": "r²SCAN", "program": "our DFT code", "energy_above_hull_meV_per_atom": 2, "magnetic_order": "none"}, "notes_on_the_results": {"notes": ["Within 1.5 eV of the Fermi level the density of states, per eV and atom and averaged over about 0.1 eV, is highest (0.75) at the lower end of that range. Within 1.5 eV of the Fermi level it is lowest (0.057) at +0.55 eV."]}, "run_times": {"this_property": ["Our DFT code, r²SCAN single point with density of states, 2 runs (28 atoms, 144 k-points, 700-point k-mesh for the density of states): 33 to 39 s each on 16 vCPUs (AMD EPYC).", "Of these, the runs added for the analysis of the shells (methods run: r²SCAN) used 10 vCPU-minutes.", "Of these, the runs added for the analysis of the Fermi level (methods run: r²SCAN) used 8.8 vCPU-minutes.", "A calculation may also rest on runs that weren't added for it."]}}